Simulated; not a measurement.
{"series": "Diffusion of Nb along grain boundaries of Ru (hcp)", "what_changes": "the boundary", "about": "These values are gathered from the members' own records, and the series may have further members that aren't given here. A pair of members is compared in the methods that have both. The methods disagree on it if two put it in opposite orders, each by more than any stated margin, and it's otherwise too close to tell if one is within that margin. Signs are counted likewise. A percentage is null where the mean size is within the margin. Agreement between methods doesn't show that they're right.", "quantities": [{"quantity": "activation energy in the easiest direction, in eV", "methods_and_checks": ["r²SCAN forms and saddles in the DFT code, from a learned potential's search, with the other methods as single points on those structures, scaled to their own lattices. They're at 0 K, with one defect in a small periodic cell. Each activation energy counts from the lowest state in its own cell, so a boundary that binds the mover can have a higher one than the crystal and still carry more. H, B, C, N and O were made to travel only as interstitials. This sort missed its lab check, of activation energies in metals. Differences between guests in one metal were off by 0.41 eV, or 148% of their measured size. Differences between metals' self-diffusion were off by 0.50 eV, or 54% of their measured size. Most guests' measurements are of the triple product, which includes segregation, and were compared with the route's top over the guest in the perfect crystal. The median of three of our higher-energy boundaries stood for a polycrystal. Each was taken in its easiest direction, though a real polycrystal needs the harder ones too."], "members": [{"member": "(10-11)[1-210] symmetric tilt boundary", "r²SCAN": 3.85, "PBEsol": 4.08, "RPBE": 3.6}, {"member": "(11-22)[1-100] symmetric tilt boundary", "r²SCAN": 3.67, "PBEsol": 3.87, "RPBE": 3.42}, {"member": "(10-12)[1-210] symmetric tilt boundary", "r²SCAN": 3.89, "PBEsol": 4.14, "RPBE": 3.64}, {"member": "(11-21)[1-100] symmetric tilt boundary", "r²SCAN": 3.22, "PBEsol": 3.43, "RPBE": 3.0}, {"member": "Σ7 (21-30)[0001] symmetric tilt boundary", "note": "For Nb as an interstitial, or on a site beside an interstitial Ru atom, at the boundary: in this narrow cell it can travel through its periodic image, by a closed row of displaced atoms or by leaving a part of itself behind, which is no lone defect's route. Such forms, and the hops whose proposed paths do so, were set aside. For Nb as an interstitial, or on a site beside an interstitial Ru atom, at the boundary: its highest hop along [0001] moves 3 atoms at once, by 6.4 Å in all, in a cell only 8.3 Å wide, so its barrier may depend on that width.", "r²SCAN": 3.34, "PBEsol": 3.55, "RPBE": 3.13}], "agreement": {"margin": 0.05, "all methods": {"on_each_member's_sign": {"agree": 5, "disagree": 0}, "on_each_pair's_order": {"agree": 9, "disagree": 0, "too_close_to_tell": 1}}, "PBEsol against r²SCAN": {"on_each_member's_sign": {"agree": 5, "disagree": 0}, "on_each_pair's_order": {"agree": 9, "disagree": 0, "too_close_to_tell": 1}, "mean_difference": 0.22, "mean_absolute_difference_as_percent_of_the_mean_size": 6.1, "mean_absolute_difference_in_changes_between_members_as_percent_of_their_mean_size": 6.5}, "RPBE against r²SCAN": {"on_each_member's_sign": {"agree": 5, "disagree": 0}, "on_each_pair's_order": {"agree": 9, "disagree": 0, "too_close_to_tell": 1}, "mean_difference": -0.236, "mean_absolute_difference_as_percent_of_the_mean_size": 6.6, "mean_absolute_difference_in_changes_between_members_as_percent_of_their_mean_size": 5.9}}}, {"quantity": "segregation energy of the lowest state, in eV (negative where it's bound)", "methods_and_checks": ["r²SCAN forms and saddles in the DFT code, from a learned potential's search, with the other methods as single points on those structures, scaled to their own lattices. They're at 0 K, with one defect in a small periodic cell. Each activation energy counts from the lowest state in its own cell, so a boundary that binds the mover can have a higher one than the crystal and still carry more. H, B, C, N and O were made to travel only as interstitials. This sort missed its lab check, of activation energies in metals. Differences between guests in one metal were off by 0.41 eV, or 148% of their measured size. Differences between metals' self-diffusion were off by 0.50 eV, or 54% of their measured size. Most guests' measurements are of the triple product, which includes segregation, and were compared with the route's top over the guest in the perfect crystal. The median of three of our higher-energy boundaries stood for a polycrystal. Each was taken in its easiest direction, though a real polycrystal needs the harder ones too."], "members": [{"member": "(10-11)[1-210] symmetric tilt boundary", "r²SCAN": -0.4, "PBEsol": -0.43, "RPBE": -0.37}, {"member": "(11-22)[1-100] symmetric tilt boundary", "r²SCAN": -0.35, "PBEsol": -0.37, "RPBE": -0.32}, {"member": "(10-12)[1-210] symmetric tilt boundary", "r²SCAN": -0.59, "PBEsol": -0.62, "RPBE": -0.53}, {"member": "(11-21)[1-100] symmetric tilt boundary", "r²SCAN": -0.36, "PBEsol": -0.36, "RPBE": -0.32}, {"member": "Σ7 (21-30)[0001] symmetric tilt boundary", "note": "For Nb as an interstitial, or on a site beside an interstitial Ru atom, at the boundary: in this narrow cell it can travel through its periodic image, by a closed row of displaced atoms or by leaving a part of itself behind, which is no lone defect's route. Such forms, and the hops whose proposed paths do so, were set aside. For Nb as an interstitial, or on a site beside an interstitial Ru atom, at the boundary: its highest hop along [0001] moves 3 atoms at once, by 6.4 Å in all, in a cell only 8.3 Å wide, so its barrier may depend on that width.", "r²SCAN": -1.15, "PBEsol": -1.23, "RPBE": -1.05}], "agreement": {"margin": 0.05, "all methods": {"on_each_member's_sign": {"agree": 5, "disagree": 0}, "on_each_pair's_order": {"agree": 7, "disagree": 0, "too_close_to_tell": 3}}, "PBEsol against r²SCAN": {"on_each_member's_sign": {"agree": 5, "disagree": 0}, "on_each_pair's_order": {"agree": 7, "disagree": 0, "too_close_to_tell": 3}, "mean_difference": -0.032, "mean_absolute_difference_as_percent_of_the_mean_size": 5.6, "mean_absolute_difference_in_changes_between_members_as_percent_of_their_mean_size": 9.3}, "RPBE against r²SCAN": {"on_each_member's_sign": {"agree": 5, "disagree": 0}, "on_each_pair's_order": {"agree": 7, "disagree": 0, "too_close_to_tell": 3}, "mean_difference": 0.052, "mean_absolute_difference_as_percent_of_the_mean_size": 9.1, "mean_absolute_difference_in_changes_between_members_as_percent_of_their_mean_size": 9.3}}}, {"quantity": "activation energy in the easiest direction less the perfect crystal's, in eV", "methods_and_checks": ["r²SCAN forms and saddles in the DFT code, from a learned potential's search, with the other methods as single points on those structures, scaled to their own lattices. They're at 0 K, with one defect in a small periodic cell. Each activation energy counts from the lowest state in its own cell, so a boundary that binds the mover can have a higher one than the crystal and still carry more. H, B, C, N and O were made to travel only as interstitials. This sort missed its lab check, of activation energies in metals. Differences between guests in one metal were off by 0.41 eV, or 148% of their measured size. Differences between metals' self-diffusion were off by 0.50 eV, or 54% of their measured size. Most guests' measurements are of the triple product, which includes segregation, and were compared with the route's top over the guest in the perfect crystal. The median of three of our higher-energy boundaries stood for a polycrystal. Each was taken in its easiest direction, though a real polycrystal needs the harder ones too."], "members": [{"member": "(10-11)[1-210] symmetric tilt boundary", "r²SCAN": -1.2, "PBEsol": -1.26, "RPBE": -1.11}, {"member": "(11-22)[1-100] symmetric tilt boundary", "r²SCAN": -1.39, "PBEsol": -1.47, "RPBE": -1.3}, {"member": "(10-12)[1-210] symmetric tilt boundary", "r²SCAN": -1.17, "PBEsol": -1.2, "RPBE": -1.08}, {"member": "(11-21)[1-100] symmetric tilt boundary", "r²SCAN": -1.84, "PBEsol": -1.9, "RPBE": -1.72}, {"member": "Σ7 (21-30)[0001] symmetric tilt boundary", "note": "For Nb as an interstitial, or on a site beside an interstitial Ru atom, at the boundary: in this narrow cell it can travel through its periodic image, by a closed row of displaced atoms or by leaving a part of itself behind, which is no lone defect's route. Such forms, and the hops whose proposed paths do so, were set aside. For Nb as an interstitial, or on a site beside an interstitial Ru atom, at the boundary: its highest hop along [0001] moves 3 atoms at once, by 6.4 Å in all, in a cell only 8.3 Å wide, so its barrier may depend on that width.", "r²SCAN": -1.71, "PBEsol": -1.79, "RPBE": -1.59}], "agreement": {"margin": 0.05, "all methods": {"on_each_member's_sign": {"agree": 5, "disagree": 0}, "on_each_pair's_order": {"agree": 9, "disagree": 0, "too_close_to_tell": 1}}, "PBEsol against r²SCAN": {"on_each_member's_sign": {"agree": 5, "disagree": 0}, "on_each_pair's_order": {"agree": 9, "disagree": 0, "too_close_to_tell": 1}, "mean_difference": -0.062, "mean_absolute_difference_as_percent_of_the_mean_size": 4.2, "mean_absolute_difference_in_changes_between_members_as_percent_of_their_mean_size": 6.5}, "RPBE against r²SCAN": {"on_each_member's_sign": {"agree": 5, "disagree": 0}, "on_each_pair's_order": {"agree": 9, "disagree": 0, "too_close_to_tell": 1}, "mean_difference": 0.102, "mean_absolute_difference_as_percent_of_the_mean_size": 7.0, "mean_absolute_difference_in_changes_between_members_as_percent_of_their_mean_size": 4.9}}}, {"quantity": "activation energy of that mover's dilute flux in the easiest direction less the perfect crystal's, in eV (with the segregation energy counted)", "methods_and_checks": ["r²SCAN forms and saddles in the DFT code, from a learned potential's search, with the other methods as single points on those structures, scaled to their own lattices. They're at 0 K, with one defect in a small periodic cell. Each activation energy counts from the lowest state in its own cell, so a boundary that binds the mover can have a higher one than the crystal and still carry more. H, B, C, N and O were made to travel only as interstitials. This sort missed its lab check, of activation energies in metals. Differences between guests in one metal were off by 0.41 eV, or 148% of their measured size. Differences between metals' self-diffusion were off by 0.50 eV, or 54% of their measured size. Most guests' measurements are of the triple product, which includes segregation, and were compared with the route's top over the guest in the perfect crystal. The median of three of our higher-energy boundaries stood for a polycrystal. Each was taken in its easiest direction, though a real polycrystal needs the harder ones too."], "members": [{"member": "(10-11)[1-210] symmetric tilt boundary", "r²SCAN": -1.61, "PBEsol": -1.68, "RPBE": -1.49}, {"member": "(11-22)[1-100] symmetric tilt boundary", "r²SCAN": -1.74, "PBEsol": -1.83, "RPBE": -1.62}, {"member": "(10-12)[1-210] symmetric tilt boundary", "r²SCAN": -1.75, "PBEsol": -1.82, "RPBE": -1.61}, {"member": "(11-21)[1-100] symmetric tilt boundary", "r²SCAN": -2.2, "PBEsol": -2.26, "RPBE": -2.04}, {"member": "Σ7 (21-30)[0001] symmetric tilt boundary", "note": "For Nb as an interstitial, or on a site beside an interstitial Ru atom, at the boundary: in this narrow cell it can travel through its periodic image, by a closed row of displaced atoms or by leaving a part of itself behind, which is no lone defect's route. Such forms, and the hops whose proposed paths do so, were set aside. For Nb as an interstitial, or on a site beside an interstitial Ru atom, at the boundary: its highest hop along [0001] moves 3 atoms at once, by 6.4 Å in all, in a cell only 8.3 Å wide, so its barrier may depend on that width.", "r²SCAN": -2.86, "PBEsol": -3.02, "RPBE": -2.64}], "agreement": {"margin": 0.05, "all methods": {"on_each_member's_sign": {"agree": 5, "disagree": 0}, "on_each_pair's_order": {"agree": 9, "disagree": 0, "too_close_to_tell": 1}}, "PBEsol against r²SCAN": {"on_each_member's_sign": {"agree": 5, "disagree": 0}, "on_each_pair's_order": {"agree": 9, "disagree": 0, "too_close_to_tell": 1}, "mean_difference": -0.09, "mean_absolute_difference_as_percent_of_the_mean_size": 4.4, "mean_absolute_difference_in_changes_between_members_as_percent_of_their_mean_size": 7.4}, "RPBE against r²SCAN": {"on_each_member's_sign": {"agree": 5, "disagree": 0}, "on_each_pair's_order": {"agree": 9, "disagree": 0, "too_close_to_tell": 1}, "mean_difference": 0.152, "mean_absolute_difference_as_percent_of_the_mean_size": 7.5, "mean_absolute_difference_in_changes_between_members_as_percent_of_their_mean_size": 8.1}}}]}